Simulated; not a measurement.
{"reaction": "Ir(MeCp)(cod) + N2H4 → Ir(NH2NH)(cod) + MeCpH", "what": "Protolysis in the gas: the NH2NH of N2H4 takes the place of MeCp on Ir, and that leaves with its H.", "abbreviations": {"MeCpH": "1-methylcyclopentadiene, C6H8", "MeCp": "methylcyclopentadienyl, C6H7", "cod": "1,5-cyclooctadiene, C8H12"}, "about": "One reaction of two uncharged molecules in the gas. The first is a precursor for atomic layer or chemical vapour deposition, a fragment of one or the product of its earlier exchanges, and the other a co-reactant, etchant, by-product or radical that it may meet. Such reactions run where doses overlap, and are only analogues of those on a surface. The reaction was listed by rule, so the same pair may react faster in another way, and its molecules may never have been made. Each is taken as a monomer, though some, such as BH3 and many of Al's, dimerise. Formulas show which atoms are joined, and no multiple bonds.", "method": {"program": "PySCF 2.15.1, in Gaussian basis sets with density fitting. Elements beyond Kr have scalar-relativistic core potentials, and lighter ones no relativity.", "search": "The learned potential OrbMol-v2 searched each molecule's shapes, conformers and spins. It sought the path from random guesses with the bonds half made, and by drawing the free molecules together, and followed each saddle down on both sides. Isomers of one complex are taken to interconvert freely.", "structures": "The lowest few forms of each molecule and the lowest path's saddles were relaxed in ωB97X-D3(BJ), in def2-TZVP with def2-SVP on C and H. So were that path's intermediates, and the reactants' complex and the deepest one where the potential binds them by over 34 kJ/mol, in one whole spin. That functional also gave the harmonic vibrations (by finite differences), the dipoles, the Mayer bond orders and the Hirshfeld charges, whose free atoms are spherical, spin-restricted Hartree–Fock ones.", "energies": "Single points on those structures in def2-TZVPD, with no counterpoise correction. ωB97M-V is the main method, and each molecule has the spin that is lowest in it. Open shells are unrestricted, and so is a singlet saddle, pair's complex or molecule with a partly filled d shell, where ωB97X-D3(BJ) finds that lower. Those states were tested for stability only in that functional, from which the others start. The d⁰ molecules of Cr, Ru and Os were tested too, unless a doubt says otherwise, but are taken as open shells only where all four functionals prefer that by 8 kJ/mol or more, since exact exchange favours it. Other singlet molecules are restricted and untested. r²SCAN has no exact exchange, and usually puts barriers too low. Spin–orbit coupling is left out, but for the levels of free O, OH and halogen atoms, which are from separate first-order PBE0 runs in our DFT code.", "thermal_terms": "Ideal gases at 1 bar, of rigid rotors with unscaled harmonic vibrations, each in one conformer. The entropy of modes under about 100 cm⁻¹ is damped by Grimme's formula. All the methods share these terms.", "rates": "Transition-state theory from the free reactants over each saddle, with Eckart's tunnelling. That is in series with their meeting, as hard spheres 5 Å across, and with the products' parting, by detailed balance with such a meeting (or for a single product, with its falling apart at kT/h). They're forward rates, in the limit of high pressure, with any complex in a steady state. An error of 10 kJ/mol changes one eightfold at 300 °C. The shared entropies' error can be tenfold too, and isn't in the spread."}, "known_errors": ["Against measurements on small molecules, ωB97M-V missed three of our five marks. Its reaction enthalpies are off by 7 kJ/mol on average (8%) in 27 cases with no transition metal, which passed, and by 20 (24%) in 14 with one, which missed. Its 16 rates of abstraction are off threefold on average, which passed. Its 12 other rates are off twentyfold, and their changes between like cases by 106%, which missed. The worst are its only two of transition metals: Ti(NMe2)4 with NH3 is ten million times too slow, for no known reason, and Fe(CO)4 with H2, which changes spin, 20,000 times too fast. Its 20 activation energies are off by 7 kJ/mol (42%), which missed. In that order CCSD(T), which lacks that Ti case, is off by 6%, 16%, elevenfold, eightfold and 21%. Four more cases have no calculated rate. Nearly all the rates are of silanes and germanes, and none is of Mo, W, Ru, Rh or Ir, nor of an exchange between centres, a silylation, an addition to an oxo or a transfer of O.", "In 47 random cases with a rate, most of them small, a separate search from other random starts gave one over ten times higher in 1 (2%), by 300,000 times, and over ten times lower in 2.", "DFT refines only the potential's lowest saddle for a stage, unless that fails. "], "molecules": {"Ir(MeCp)(cod)": {"spin": "singlet", "reacting_bonds": ["Ir–C 2.20 Å, order 0.47; summed over that group's 5 donor atoms, 1.95"], "charges_e": ["Ir +0.19"], "dipole_D": 1.23, "symmetry_number": 1}, "N2H4": {"spin": "singlet", "reacting_bonds": ["H–N 1.02 Å, order 0.99"], "dipole_D": 2.04, "symmetry_number": 2}, "Ir(NH2NH)(cod)": {"spin": "singlet", "reacting_bonds": ["Ir–N 2.01 Å, order 0.77; summed over that group's 2 donor atoms, 1.26"], "charges_e": ["Ir +0.14"], "dipole_D": 2.69, "symmetry_number": 1}, "MeCpH": {"spin": "singlet", "reacting_bonds": ["H–C 1.11 Å, order 0.92"], "dipole_D": 0.74, "symmetry_number": 1}}, "reaction_enthalpy_at_298_K_kJ_mol": {"ωB97M-V": 151.8, "PW6B95-D3(BJ)": 145.8, "PBE0-D3(BJ)": 144.8, "r²SCAN-D4": 125.9, "range": "25.9 kJ/mol, 18% of their mean size", "signs": "agree"}, "of_which_zero_point_kJ_mol": -4.2, "reaction_entropy_at_298_K_J_mol_K": 23.7, "ωB97M-V_reaction_free_energy_at_1_bar_kJ_mol": {"100 °C": 142.7, "200 °C": 140.0, "300 °C": 137.2, "400 °C": 134.3}, "paths": [{"whole_spin": "singlet", "tries": 220, "path": "The lowest found. A lower one may exist.", "stages": [{"saddle_between": "the reactants' complex and the products' complex, by descents on the potential, whose saddle is like this one", "imaginary_mode_cm-1": "637i", "enthalpy_over_the_free_reactants_at_298_K_kJ_mol": {"ωB97M-V": 135.3, "PW6B95-D3(BJ)": 128.1, "PBE0-D3(BJ)": 112.4, "r²SCAN-D4": 83.3, "range": "52.0 kJ/mol, 45% of their mean size", "signs": "agree"}, "of_which_zero_point_kJ_mol": -5.8, "entropy_at_298_K_J_mol_K": -177.5, "parting": ["Ir–C 2.28 Å, order 0.43; summed over that group's 5 donor atoms, 0.91", "H–N 1.58 Å, order 0.20"], "forming": ["Ir–N 2.05 Å, order 0.66; summed over that group's 2 donor atoms, 0.74", "H–C 1.22 Å, order 0.67"], "charge_on_the_first_reactants_atoms_e": 0.06, "structure_Å": "Ir 0.00 0.00 0.00; C 2.17 -2.92 3.14; H 1.90 -3.78 2.50; H 1.98 -3.23 4.18; H 3.25 -2.73 3.03; C 1.37 -1.71 2.79; C -0.11 -1.70 2.72; H -0.71 -2.27 3.44; C -0.48 -0.31 2.39; H -1.47 0.11 2.51; C 0.70 0.41 2.13; H 0.80 1.49 2.16; C 1.83 -0.49 2.36; H 2.88 -0.22 2.22; C 0.55 2.02 -0.47; H 1.40 2.31 0.15; C -0.72 2.01 0.15; H -0.77 2.31 1.20; C -2.04 2.16 -0.58; H -2.22 3.22 -0.85; H -2.83 1.89 0.14; C -2.14 1.25 -1.81; H -1.80 1.78 -2.71; H -3.20 0.99 -1.99; C -1.33 -0.02 -1.63; H -1.94 -0.94 -1.58; C 0.01 -0.17 -2.09; H 0.29 -1.18 -2.41; C 0.81 0.93 -2.75; H 1.86 0.60 -2.80; H 0.49 1.08 -3.80; C 0.75 2.26 -1.97; H -0.06 2.90 -2.35; H 1.67 2.82 -2.13; N 0.01 -2.05 0.06; H -0.70 -2.51 -0.49; H -0.21 -2.20 1.62; N 1.26 -2.63 -0.36; H 1.63 -2.09 -1.15; H 1.91 -2.47 0.40"}], "lowest_complexes_found": [{"what": "the products' complex", "enthalpy_over_the_free_reactants_at_298_K_kJ_mol": {"ωB97M-V": 83.4, "PW6B95-D3(BJ)": 89.2, "PBE0-D3(BJ)": 67.8, "r²SCAN-D4": 44.9, "range": "44.3 kJ/mol, 62% of their mean size", "signs": "agree"}, "entropy_at_298_K_J_mol_K": -194.0, "parting": ["Ir–C 2.14 Å, order 0.68; summed over that group's 5 donor atoms, 1.41", "H–N 4.23 Å, order 0.00"], "forming": ["Ir–N 2.05 Å, order 0.65; summed over that group's 2 donor atoms, 1.28", "H–C 1.10 Å, order 0.92"], "charge_on_the_first_reactants_atoms_e": -0.06}]}], "rates": {"°C": [100, 200, 300, 400], "log10_rate_constant_cm3_per_molecule_and_s": {"ωB97M-V": [-34.7, -30.5, -27.7, -25.8], "PW6B95-D3(BJ)": [-33.6, -29.7, -27.1, -25.2], "PBE0-D3(BJ)": [-31.5, -27.9, -25.6, -24.0], "r²SCAN-D4": [-27.4, -24.7, -23.0, -21.7], "range": [7.3, 5.8, 4.7, 4.1]}, "ωB97M-V_log10_chance_per_collision": [-25.3, -21.1, -18.4, -16.5], "ωB97M-V_limited_at_300_°C_by": "a saddle", "ωB97M-V_tunnelling_factor_at_the_highest_saddle": [1.0, 1.0, 1.0, 1.0]}, "run_times": ["search over shapes, conformers and spins, with the learned potential OrbMol-v2, 2 runs (26 to 34 atoms): 113 to 148 s each on 16 vCPUs (Intel Xeon).", "ωB97X-D3(BJ) relaxations and vibrations, and single points in four functionals, in PySCF (34 atoms): 7,459 s on 16 vCPUs (Intel Xeon).", "search over shapes, conformers and spins, with the learned potential OrbMol-v2, 2 runs (6 to 14 atoms): 16 to 27 s each on 4 vCPUs (AMD EPYC).", "ωB97X-D3(BJ) relaxations and vibrations, and single points in four functionals, in PySCF, 2 runs (6 to 14 atoms): 35 to 354 s each on 4 vCPUs (AMD EPYC).", "ωB97X-D3(BJ) relaxations and vibrations, and single points in four functionals, in PySCF (26 atoms): 4,569 s on 8 vCPUs (AMD EPYC).", "search for a reaction's path, with the learned potential OrbMol-v2, 2 runs (40 atoms): 3,980 to 5,166 s each on 16 vCPUs (AMD EPYC).", "ωB97X-D3(BJ) saddle search and vibrations, and single points in four functionals, in PySCF (40 atoms): 18,098 s on 16 vCPUs (AMD EPYC).", "ωB97X-D3(BJ) relaxation of a complex, its vibrations, and single points in four functionals, in PySCF (40 atoms): 11,112 s on 16 vCPUs (AMD EPYC)."]}